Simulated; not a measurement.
{"formula": "Ba3V2Se3S4", "space_group": "P6_3", "property": "Bader charges", "method": {"name": "r²SCAN+rVV10, with Bader's analysis of the density", "program": "our DFT code", "known_error": "In our tests on over 100 crystals, our DFT code's and VASP's mean charges of an element differed by 0.01 e in the median, and by about 0.3 e at most, in perchlorates, where our DFT code's match a calculation with all the electrons."}, "notes": ["Sites are numbered by element in the order of the structure's list, and are given only where an element's atoms differ by 0.05 e or more.", "A Bader charge is not an oxidation state: in a salt it's usually smaller, and in an alloy it also counts how the atoms share the space.", "Our own script averages the atoms' charges, and gives any maximum of the density on a bond between two like atoms of a non-metal or metalloid to those atoms.", "The remaining notes are on the crystal's structure and ground state.", "r²SCAN+rVV10 can choose the wrong magnetic order, or give one to a crystal that really has none."], "caution": "The crystal's structure or ground state is in some doubt; see the notes after the results.", "values": {"mean_charges_e": {"Ba": 1.49, "V": 1.5, "Se": -0.92, "S": -1.18}, "charges_of_unlike_sites_e": {"S1": -1.01, "S2": -1.24}, "mean_basin_volumes_Å3": {"Ba": 26.9, "V": 10.1, "Se": 36.5, "S": 28.9}}, "structure": {"cell": {"a": 11.228, "c": 5.971}, "sites": [["Ba", "6c", 0.1482, 0.3643, 0], ["V", "2a", 0, 0, 0.2316], ["V", "2b", "1/3", "2/3", 0.5388], ["Se", "6c", 0.112, 0.577, 0.6578], ["S", "2b", "1/3", "2/3", 0.1836], ["S", "6c", 0.0808, 0.2015, 0.481]], "relaxed_in": "r²SCAN+rVV10", "starting_structure": "a guess, made by putting other elements into another crystal's structure, and relaxing or resizing it with learned potentials"}, "ground_state": {"method": "r²SCAN+rVV10", "program": "our DFT code", "energy_above_hull_meV_per_atom": 0, "magnetic_order": "ferromagnetic", "kind_of_order_is_decided_in_this_method": false}, "notes_on_the_results": {"notes": ["The remaining notes are on the crystal's structure and ground state.", "The magnetic order is undecided, since the lowest states are too close to rank with confidence.", "A distortion to a lower symmetry shifts atoms by up to 0.02 Å, which is averaged out in the structure that is given.", "Calculated moments can open a gap as narrow as this crystal's in one that is really a metal, as r²SCAN's do in TaSe₂, though a real gap may also be wider."]}, "run_times": {"this_property": ["Our DFT code, r²SCAN+rVV10 single point with Bader charges (24 atoms, 64 k-points, spin-polarised): 2.4 min on 16 vCPUs (AMD EPYC)."]}}